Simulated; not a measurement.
{"formula": "K2GaF5", "space_group": "C2/m", "property": "relaxed structure and formation energy", "method": {"name": "r²SCAN", "program": "dft", "known_error": "On oxides and halides in our tests, it missed measured formation enthalpies by 0.07 eV per atom and volumes by 1% on average. Its competing phases and elements may have used any of our builds. Put on one zero, their energies agreed within 0.13 meV per atom in nine of ten, but about one magnetic run in fifty ended in another state."}, "notes": ["A learned potential took the relaxation's first steps, and DFT finished it. No distortion of lower symmetry was looked for, except any that an order of spins or orbitals brings, so the crystal may be unstable against one.", "The hull is built from a list of measured and predicted phases of these elements, in the same method. Most of those were relaxed by a learned potential and then loosely by DFT, which in a few left the potential's cell as it was.", "A label such as K1 counts that element's sites, in the structure's order.", "The formation energy is relative to bcc K, α-Ga and F₂ molecules.", "The gap of a halide in r²SCAN is typically 25 to 35% too narrow, by our tests."], "values": {"formation_energy_eV_per_atom": -3.066, "energy_above_hull_meV_per_atom": 0, "cohesive_energy_eV_per_atom": 4.18, "band_gap_eV": 6.89, "gap_is_direct": false, "least_direct_gap_eV": 6.91, "density_g_per_cm3": 3.47, "volume_Å3_per_atom": 14.52, "magnetic_order": "none", "dimensions_of_bonding": 3, "is_polar": false, "nearest_neighbours_Å": {"Ga–F": 1.86, "K–F": 2.62}, "neighbours": {"K1 and K2": "10 F at 2.62 to 3.01 Å [more F from 3.40 Å]", "Ga": "6 F (3 at 1.86, 1 at 1.88 and 2 at 1.98 Å) [GaF₆ octahedron, angles 85 to 97°]", "F1": "2 Ga at 1.98 Å (180° apart) and 4 K (2 at 2.95 and 2 at 3.01 Å)", "F2, F3 and F4": "1 Ga at 1.86 to 1.88 Å and 4 K at 2.62 to 2.87 Å"}, "shortest_distances_of_other_pairs_Å": {"K–K": 3.36, "K–Ga": 3.46, "Ga–Ga": 3.96}, "lowest_mixture_of_other_formulas": [{"formula": "K5Ga3F14", "space_group": "P4/mnc", "share_of_atoms": 0.688, "formation_energy_eV_per_atom": -3.049, "structure_is_by_analogy": true}, {"formula": "K3GaF6", "space_group": "I4/m", "share_of_atoms": 0.312, "formation_energy_eV_per_atom": -3.061}], "energy_above_that_mixture_meV_per_atom": -13}, "structure": {"cell": {"a": 12.96, "b": 5.643, "c": 7.202, "beta": 118.12}, "sites": [["K", "4i", 0.0264, 0, 0.7518], ["K", "4i", 0.333, 0, 0.7254], ["Ga", "4i", 0.3116, 0, 0.2189], ["F", "4e", 0.25, 0.25, 0], ["F", "4i", 0.1603, 0, 0.1943], ["F", "4i", 0.4409, 0, 0.1708], ["F", "8j", 0.1371, 0.2601, 0.5809]], "relaxed_in": "r²SCAN", "before_relaxation": {"source": "a guess, made by putting other elements into another crystal's structure, and relaxing or resizing it with learned potentials", "space_group": "C2/m", "cell": {"a": 12.919, "b": 5.646, "c": 7.213, "beta": 118.03}, "sites": [["K", "4i", 0.0273, 0, 0.7512], ["K", "4i", 0.3341, 0, 0.7276], ["Ga", "4i", 0.3113, 0, 0.2202], ["F", "4e", 0.25, 0.25, 0], ["F", "4i", 0.1589, 0, 0.1923], ["F", "4i", 0.441, 0, 0.1722], ["F", "8j", 0.1378, 0.2599, 0.5804]]}}, "notes_on_the_results": {"notes": ["Through its 6 F, Ga shares corners with 2 Ga (Ga–F–Ga 180°). That count leaves out K.", "Another structure of this formula, one built by analogy with a form of K₂AlF₅, in space group P4/mmm, lies 24 meV per atom above the crystal.", "The relaxed crystal is itself among the listed phases, one built by analogy with a form of K₂FeF₅.", "No moments survive from a start with parallel spins.", "The band gap is indirect, from the zone-boundary point k = (1, 0, 0) to Γ. The least direct gap lies at Γ. Here k is in the reciprocal axes of the conventional cell."]}, "run_times": {"relaxation_and_ground_state": ["The learned potential PET-MAD, first guess at the structure, which DFT may not use (16 atoms): 9 s on 4 vCPUs (AMD EPYC).", "r²SCAN single point (16 atoms, 48 k-points, spin-polarised): 26 s on 4 vCPUs (Intel Xeon).", "r²SCAN single point (16 atoms, 200 k-points): 11 s on 16 vCPUs (Intel Xeon).", "r²SCAN relaxation (16 atoms, 48 k-points, 4 steps): 11 s on 16 vCPUs (Intel Xeon).", "r²SCAN single point with band energies (16 atoms, 48 k-points, bands at 90 k-points): 13 s on 16 vCPUs (Intel Xeon).", "r²SCAN single point with band energies (16 atoms, 48 k-points, bands at 20 k-points): 18 s on 4 vCPUs (Intel Xeon).", "Together these used 13 vCPU-minutes."]}}